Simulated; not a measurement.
{"formula": "FrHCl2", "space_group": "Immm", "property": "Bader charges", "method": {"name": "r²SCAN+rVV10, with Bader's analysis of the density", "program": "our DFT code", "known_error": "In our tests on over 100 crystals, our DFT code's and VASP's mean charges of an element differed by 0.01 e in the median, and by about 0.3 e at most, in perchlorates, where our DFT code's match a calculation with all the electrons."}, "notes": ["A Bader charge is not an oxidation state: in a salt it's usually smaller, and in an alloy it also counts how the atoms share the space.", "Our own script averages the atoms' charges, and gives any maximum of the density on a bond between two like atoms of a non-metal or metalloid to those atoms.", "The values leave out spin–orbit coupling.", "The remaining notes are on the crystal's structure and ground state.", "Nearly all the compounds of Fr from which the hull is built are copies of like elements' compounds, so a missing competing phase is likelier than usual.", "The gap of a halide in r²SCAN+rVV10 is typically 25 to 35% too narrow, by our tests."], "values": {"mean_charges_e": {"Fr": 0.9, "H": 0.41, "Cl": -0.65}, "mean_basin_volumes_Å3": {"Fr": 43.1, "H": 2.7, "Cl": 36.6}}, "structure": {"cell": {"a": 6.035, "b": 6.609, "c": 6.938}, "sites": [["Fr", "2a", 0, 0, 0], ["H", "2d", 0.5, 0, 0.5], ["Cl", "4j", 0.5, 0, 0.2761]], "relaxed_in": "r²SCAN+rVV10", "starting_structure": "a guess, made by putting other elements into another crystal's structure, with its cell estimated from like compounds, by learned potentials and a fit to DFT's volumes"}, "ground_state": {"method": "r²SCAN+rVV10", "program": "our DFT code", "energy_above_hull_meV_per_atom": 21, "magnetic_order": "none"}, "notes_on_the_results": {"notes": ["The basins leave out 14% of the cell, where the density is under 0.001 electrons per bohr³."]}, "run_times": {"this_property": ["Our DFT code, r²SCAN+rVV10 single point with Bader charges (4 atoms, 288 k-points): 26 s on 4 vCPUs (Intel Xeon)."]}}